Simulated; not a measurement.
{"formula": "Sc5Sn3S", "space_group": "P6_3/mcm", "property": "plasma frequency and Fermi velocity", "method": {"name": "r²SCAN", "program": "The DFT code and BoltzTraP2 26.3.1", "known_error": "In our tests on 28 metals, its plasma frequencies missed the measured ones by 13% in the median and were mostly too high, most of all in the magnets Fe and FeSn, at 1.7 and 2.6 times the measured."}, "notes": ["BoltzTraP2 interpolated the bands from 780 irreducible k-points. The sums over the Fermi surface are at 300 K, without spin–orbit coupling. The plasma frequency is Drude's, unscreened. All electrons are taken to have one mean free path λ, which isn't calculated. Correlations that make electrons heavier are left out."], "values": {"plasma_frequency_eV": 1.65, "rms_fermi_velocity_1e5_m_per_s": 2.04, "resistivity_times_mean_free_path_1e-16_ohm_m2": 39.2, "lowest_plasma_frequency_eV": 1.58, "highest_plasma_frequency_eV": 1.78, "resistivity_times_mean_free_path_along_best_axis_1e-16_ohm_m2": 30.5, "resistivity_times_mean_free_path_along_worst_axis_1e-16_ohm_m2": 45.8}, "structure": {"cell": {"a": 8.505, "c": 6.243}, "sites": [["Sc", "4d", "1/3", "2/3", 0], ["Sc", "6g", 0.2428, 0, 0.25], ["Sn", "6g", 0.6, 0, 0.25], ["S", "2b", 0, 0, 0]], "relaxed_in": "r²SCAN", "starting_structure": "a guess, made by putting other elements into another crystal's structure, and relaxing or resizing it with learned potentials"}, "ground_state": {"method": "r²SCAN", "program": "dft", "energy_above_hull_meV_per_atom": 0, "magnetic_order": "none"}, "notes_on_the_results": {"notes": ["The plasma frequency is 1.58 eV in the ab plane and 1.78 along c, with a root mean square of 1.65. On their own k-mesh, these sums have 0.55 states per eV and atom at the Fermi level.", "The resistivity times λ is 45.8 × 10⁻¹⁶ Ω m² in the ab plane and 30.5 along c, with a harmonic mean of 39.2."]}, "run_times": {"this_property": ["r²SCAN single point with band energies, 9 runs (18 atoms, 175 k-points): from 17 s (bands at 35 k-points) to 97 s (bands at 780 k-points) on 16 vCPUs, summing to 6.1 min.", "BoltzTraP2, band interpolation and Boltzmann transport, 5 runs (18 atoms, 9 bands): from 3 s (35 irreducible k-points) to 7 s (780 irreducible k-points) on 4 vCPUs, summing to 22 s.", "Together these used 99 vCPU-minutes."]}}